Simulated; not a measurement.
{"title": "Ordered monolayers of R–SiMe₂(NMe₂) (R = octyl) on α-quartz SiO₂(0001) with 9.7 geminal silanols per nm²", "method": "Plane-wave PAW DFT in VASP 6.6.1, at 0 K with no vibrations. rev-vdW-DF2 relaxed the structures, and r²SCAN+rVV10, optB88-vdW and BEEF-vdW are single points on those. The three vdW-DFs use VASP's recommended PAW datasets at 500 eV, and r²SCAN+rVV10 harder ones at 600 eV. The single points have real-space projectors, a dipole correction and on a metal a finer mesh of k-points than the relaxations. Smearing is Gaussian, of 0.15 eV on a metal and otherwise 0.03, and energies are extrapolated to none. At each density, rigid molecules with extended chains were packed from random starts, the learned potential PET-MAD-S with D3 relaxed and varied the best of those, and DFT relaxed the lowest few. The free molecule is the lowest of up to four conformers, with its chain extended.", "known_errors": "This kind of calculation missed our marks against measured monolayers, each of which was compared at its measured density, or else at the one with the lowest energy per molecule. For 33 layers the change of work function was off by 0.5 to 0.6 eV (69 to 87%, by the functional), mostly too negative, which is about as poor as guessing one value. Only 8 of those were measured from a clean face, and there rev-vdW-DF2 was off by 0.4 eV (56%). The tilts of 22 were off by 23° (109%), mostly too large. The thicknesses of 13 were off by 18%, and the densities of 18 by 19%, both mostly too small. The energies are unchecked. A second, harder search of 55 random layers found a packing over 0.1 eV lower for 3 of them, by up to 0.3 eV (16%). It moved their changes of work function, which depend strongly on the packing, by about 0.14 eV (12%) on average, and by up to 1.6 eV. Finer k-points moved 16 layers' energies by at most 0.02 eV (0.3% on average). The layer is a perfect crystal with at most three molecules in its cell, on a flat face. So small a cell can space the heads unevenly, which overstates a layer's crowding. A real layer has disordered chains, domains and pinholes, and may rebuild the face, as thiolates do on Cu, Ag and Au by binding adatoms. The search started from the stated form of the head, with acidic protons free to move, so another form may be lower. No barrier to forming the layer, or to its falling apart, was calculated. The energies leave out the entropy that a gas loses on binding, and any solvent, so they don't by themselves say which density forms. ", "face": {"name": "α-quartz SiO₂(0001) with 9.7 geminal silanols per nm²", "made": "The slab was cut from the bulk crystal, with five planes of Si. Its lowest layers are held at the bulk's places, and their cut bonds are capped with OH. Its top was annealed with the learned potential PET-MAD-S 1.6, and r²SCAN+rVV10 then chose among several forms. It keeps the lattice constants of r²SCAN+rVV10, and was relaxed again in each layer's own cell."}, "molecule": {"formula": "C₁₂H₂₉NSi", "smiles": "CN(C)[Si](C)(C)CCCCCCCC", "R": "octyl"}, "equation": "O–H* + R–SiMe₂(NMe₂) → O–SiMe₂R* + HNMe₂", "notation": "* marks what is on the face, and a negative energy is downhill from the clean face and the gas. A tilt is from the face's normal, and the thickness runs from the clean face's highest atom to each molecule's highest, both other than H, and is averaged over the cell's molecules. The change of work function is that of the vacuum level over the face, against that under the slab. It leaves out band bending.", "layers": [{"molecules_per_nm²": 3.25, "area_per_molecule_Å²": 30.8, "molecules_in_the_cell": 2, "k_points": "2×2", "energy_of_the_equation_per_molecule_eV": {"rev-vdW-DF2": -0.67, "r²SCAN+rVV10": -0.78, "optB88-vdW": -1.07, "BEEF-vdW": -0.39}, "energy_per_area_in_rev-vdW-DF2_eV_per_nm²": -2.2, "change_of_work_function_eV": {"rev-vdW-DF2": -1.41, "r²SCAN+rVV10": -1.4, "optB88-vdW": -1.41, "BEEF-vdW": -1.4}, "tilt_of_each_tail_degrees": [49, 50], "thickness_Å": 8.9, "gauche_bonds_within_the_cell's_tails": 0, "each_molecule's_bonds_to_the_face_Å": ["Si–O 1.70", "Si–O 1.69"], "packings_relaxed_with_the_potential": 80, "DFT's_other_packings_above_it_eV_per_molecule": [0.08, 0.09]}, {"molecules_per_nm²": 2.44, "area_per_molecule_Å²": 41.0, "molecules_in_the_cell": 2, "k_points": "2×2", "energy_of_the_equation_per_molecule_eV": {"rev-vdW-DF2": -0.95, "r²SCAN+rVV10": -1.02, "optB88-vdW": -1.36, "BEEF-vdW": -0.88}, "energy_per_area_in_rev-vdW-DF2_eV_per_nm²": -2.3, "change_of_work_function_eV": {"rev-vdW-DF2": -0.99, "r²SCAN+rVV10": -0.98, "optB88-vdW": -0.99, "BEEF-vdW": -0.98}, "tilt_of_each_tail_degrees": [61, 62], "thickness_Å": 7.3, "gauche_bonds_within_the_cell's_tails": 0, "each_molecule's_bonds_to_the_face_Å": ["Si–O 1.70", "Si–O 1.70"], "packings_relaxed_with_the_potential": 80, "DFT's_other_packings_above_it_eV_per_molecule": [0.05, 0.15]}, {"molecules_per_nm²": 1.95, "area_per_molecule_Å²": 51.3, "molecules_in_the_cell": 2, "k_points": "2×2", "energy_of_the_equation_per_molecule_eV": {"rev-vdW-DF2": -1.0, "r²SCAN+rVV10": -1.07, "optB88-vdW": -1.37, "BEEF-vdW": -0.97}, "energy_per_area_in_rev-vdW-DF2_eV_per_nm²": -1.9, "change_of_work_function_eV": {"rev-vdW-DF2": -0.91, "r²SCAN+rVV10": -0.91, "optB88-vdW": -0.91, "BEEF-vdW": -0.9}, "tilt_of_each_tail_degrees": [68, 61], "thickness_Å": 6.5, "gauche_bonds_within_the_cell's_tails": 0, "each_molecule's_bonds_to_the_face_Å": ["Si–O 1.70", "Si–O 1.70"], "packings_relaxed_with_the_potential": 80, "DFT's_other_packings_above_it_eV_per_molecule": [0.01, 0.04]}], "between_the_densities": {"molecules_per_nm²_with_the_lowest_energy_per_molecule": {"rev-vdW-DF2": 1.95, "r²SCAN+rVV10": 1.95, "optB88-vdW": 1.95, "BEEF-vdW": 1.95}, "one_density_is_within_0.05_eV_of_the_lowest_in_every_method": true, "energy_of_each_added_molecule_eV": {"from 1.95 to 2.44 per nm²": {"rev-vdW-DF2": -0.8, "r²SCAN+rVV10": -0.9, "optB88-vdW": -1.3, "BEEF-vdW": -0.5}, "from 2.44 to 3.25 per nm²": {"rev-vdW-DF2": 0.2, "r²SCAN+rVV10": 0.0, "optB88-vdW": -0.2, "BEEF-vdW": 1.1}}, "note": "An added molecule's energy is a small difference between two layers, which magnifies their errors several times."}, "structure_of_one_layer": {"molecules_per_nm²": 2.44, "cell_Å": [[1.84, -9.56, 0.0], [8.279, 1.593, 0.0], [0.0, 0.0, 42.0]], "atoms_Å": ["Si 5.03 -3.81 2.10 held", "O 6.00 -2.67 2.70 held", "O 4.65 -4.84 3.29 held", "Si 3.38 -5.63 3.89 held", "O 7.56 -3.87 4.50", "O 2.71 -4.79 5.13", "Si 7.25 -4.89 5.73", "O 5.80 -4.61 6.43", "O 8.37 -4.69 6.90", "Si 5.09 -3.67 7.56", "O 6.13 -2.59 8.19", "O 9.26 -6.38 8.80", "Si 3.41 -5.55 9.30", "O 5.82 -4.74 1.00 held", "H 5.52 -5.67 1.01 held", "O 3.86 -2.91 1.44 held", "H 2.95 -3.18 1.19 held", "O 7.06 -6.31 10.30", "H 6.08 -6.45 10.21", "O 8.00 -3.82 9.83", "H 7.56 -4.68 10.07", "Si 5.95 -8.59 2.10 held", "O 6.92 -7.45 2.70 held", "O 3.73 -0.06 3.29 held", "Si 2.46 -0.85 3.89 held", "O 6.65 0.91 4.50", "O 1.76 -0.05 5.11", "Si 6.33 -0.12 5.72", "O 4.82 0.07 6.30", "O 7.41 0.10 6.92", "Si 5.96 -8.61 7.48", "O 7.01 -7.47 7.95", "O 8.38 -1.47 8.88", "Si 2.48 -0.74 9.42", "O 4.90 0.03 1.00 held", "H 4.60 -0.89 1.01 held", "O 4.78 -7.69 1.44 held", "H 3.87 -7.96 1.19 held", "O 6.48 -1.83 10.77", "O 6.70 0.96 9.93", "H 6.17 0.20 10.22", "Si 0.43 -2.22 2.10 held", "O 1.40 -1.08 2.70 held", "O 8.33 -1.65 3.29 held", "Si 7.06 -2.45 3.89 held", "O 2.95 -2.29 4.47", "O 6.39 -1.63 5.12", "Si 2.67 -3.28 5.73", "O 1.22 -3.01 6.43", "O 3.80 -2.98 6.87", "Si 0.47 -2.13 7.59", "O 1.44 -0.96 8.18", "O 4.60 -4.55 8.84", "Si 7.20 -2.44 9.42", "O 1.22 -3.15 1.00 held", "H 0.92 -4.08 1.01 held", "O 7.54 0.27 1.44 held", "H 6.63 0.01 1.19 held", "O 2.42 -4.78 10.37", "H 1.46 -5.02 10.26", "O 3.02 -2.07 10.16", "H 2.61 -2.97 10.18", "Si 1.35 -7.00 2.10 held", "O 2.32 -5.86 2.70 held", "O 9.25 -6.43 3.29 held", "Si 7.98 -7.23 3.89 held", "O 3.86 -7.06 4.50", "O 7.27 -6.39 5.10", "Si 3.53 -8.11 5.71", "O 2.04 -7.92 6.31", "O 4.62 -7.91 6.90", "Si 1.38 -7.04 7.52", "O 2.49 -5.97 8.03", "O 3.79 0.03 8.78", "Si 7.95 -7.24 9.26", "O 2.14 -7.93 1.00 held", "H 1.84 -8.86 1.01 held", "O 8.46 -4.51 1.44 held", "H 7.55 -4.77 1.19 held", "O 1.84 0.31 10.51", "O 4.29 -6.76 9.96", "H 3.96 -7.70 10.10", "Si 6.34 -2.53 12.31", "C 8.03 -3.04 12.95", "C 5.25 -4.05 12.22", "C 5.51 -1.36 13.52", "C 6.25 -0.08 13.94", "C 5.69 0.58 15.20", "C 6.16 2.03 15.35", "C 5.64 2.77 16.58", "C 5.90 4.28 16.49", "C 5.29 5.10 17.63", "C 5.52 6.60 17.46", "H 8.05 -2.97 14.05", "H 8.24 -4.09 12.69", "H 8.86 -2.43 12.57", "H 4.20 -3.79 12.02", "H 5.59 -4.76 11.47", "H 5.30 -4.56 13.20", "H 5.35 -2.00 14.41", "H 4.49 -1.12 13.16", "H 7.32 -0.30 14.10", "H 6.22 0.64 13.10", "H 5.99 -0.01 16.09", "H 4.59 0.56 15.18", "H 7.27 2.06 15.34", "H 5.84 2.58 14.44", "H 4.55 2.60 16.68", "H 6.09 2.36 17.50", "H 6.99 4.46 16.44", "H 5.49 4.65 15.52", "H 4.21 4.89 17.68", "H 5.72 4.76 18.59", "H 5.04 7.18 18.26", "H 6.60 6.84 17.46", "H 5.11 6.96 16.50", "Si 1.42 0.46 12.15", "C 1.35 -1.27 12.84", "C -0.22 1.33 12.22", "C 2.75 1.50 12.97", "C 2.43 2.07 14.37", "C 1.47 3.28 14.39", "C 1.80 4.26 15.52", "C 0.99 5.56 15.47", "C 1.36 6.53 16.59", "C 0.68 7.90 16.48", "C 1.04 8.84 17.63", "H 0.58 -1.84 12.29", "H 2.31 -1.79 12.70", "H 1.09 -1.28 13.91", "H -0.18 2.30 11.69", "H -1.02 0.72 11.79", "H -0.49 1.55 13.27", "H 3.01 2.34 12.31", "H 3.66 0.88 13.03", "H 2.05 1.28 15.05", "H 3.38 2.40 14.82", "H 0.42 2.96 14.48", "H 1.54 3.81 13.42", "H 1.64 3.76 16.50", "H 2.88 4.51 15.48", "H 1.16 6.05 14.49", "H -0.09 5.34 15.51", "H 1.12 6.07 17.57", "H 2.46 6.68 16.60", "H 0.97 8.36 15.52", "H -0.42 7.76 16.44", "H 0.57 9.83 17.51", "H 0.71 8.42 18.60", "H 2.13 8.99 17.69"]}, "run_times": ["rev-vdW-DF2 relaxation of a molecule in VASP, with the learned potential PET-MAD-S choosing the steps, 4 runs (43 atoms): 405 to 724 s each on 32 vCPUs (AMD EPYC).", "single points of a molecule in VASP, in rev-vdW-DF2, optB88-vdW, BEEF-vdW (43 atoms): 552 s on 32 vCPUs (AMD EPYC).", "single points of a molecule in VASP, in r²SCAN+rVV10 (43 atoms): 571 s on 32 vCPUs (AMD EPYC).", "rev-vdW-DF2 relaxation of a molecule in VASP, with the learned potential PET-MAD-S choosing the steps (10 atoms): 458 s on 8 vCPUs (AMD EPYC).", "single points of a molecule in VASP, in rev-vdW-DF2, optB88-vdW, BEEF-vdW (10 atoms): 708 s on 8 vCPUs (AMD EPYC).", "single points of a molecule in VASP, in r²SCAN+rVV10 (10 atoms): 599 s on 8 vCPUs (AMD EPYC).", "search over packings with the learned potential PET-MAD-S and D3, 3 runs (129 to 171 atoms): 942 to 1,160 s each on 32 vCPUs (AMD EPYC, Intel Xeon).", "rev-vdW-DF2 relaxation in VASP, with the learned potential PET-MAD-S choosing the steps, 18 runs (63 to 171 atoms): 382 to 8,886 s each on 32 vCPUs (AMD EPYC, Intel Xeon).", "single points in VASP, in rev-vdW-DF2, optB88-vdW, BEEF-vdW, 6 runs (63 to 171 atoms): 481 to 1,112 s each on 32 vCPUs (AMD EPYC).", "single points in VASP, in r²SCAN+rVV10, 6 runs (63 to 171 atoms): 358 to 1,894 s each on 32 vCPUs (AMD EPYC, Intel Xeon).", "single points in VASP, in rev-vdW-DF2, with spin, 3 runs (129 to 171 atoms): 459 to 1,420 s each on 32 vCPUs (AMD EPYC, Intel Xeon)."]}